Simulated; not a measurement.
{"reaction": "Ta(CH3O)2I3 + CH3OH → Ta(CH3O)3I2 + HI", "what": "Protolysis in the gas: the CH3O of CH3OH takes the place of I on Ta, and that leaves with its H.", "about": "One reaction of two uncharged molecules in the gas. The first is a precursor for atomic layer or chemical vapour deposition, a fragment of one or the product of its earlier exchanges, and the other a co-reactant, etchant, by-product or radical that it may meet. Such reactions run where doses overlap, and are only analogues of those on a surface. The reaction was listed by rule, so the same pair may react faster in another way, and its molecules may never have been made. Each is taken as a monomer, though some, such as BH3 and many of Al's, dimerise. Formulas show which atoms are joined, and no multiple bonds.", "method": {"program": "PySCF 2.15.1, in Gaussian basis sets with density fitting. Elements beyond Kr have scalar-relativistic core potentials, and lighter ones no relativity.", "search": "The learned potential OrbMol-v2 searched each molecule's shapes, conformers and spins. It sought the path from random guesses with the bonds half made, and by drawing the free molecules together, and followed each saddle down on both sides. Isomers of one complex are taken to interconvert freely.", "structures": "The lowest few forms of each molecule and the lowest path's saddles were relaxed in ωB97X-D3(BJ), in def2-TZVP with def2-SVP on C and H. So were that path's intermediates, and the reactants' complex and the deepest one where the potential binds them by over 34 kJ/mol, in one whole spin. That functional also gave the harmonic vibrations (by finite differences), the dipoles, the Mayer bond orders and the Hirshfeld charges, whose free atoms are spherical, spin-restricted Hartree–Fock ones.", "energies": "Single points on those structures in def2-TZVPD, with no counterpoise correction. ωB97M-V is the main method, and each molecule has the spin that is lowest in it. Open shells are unrestricted, and so is a singlet saddle, pair's complex or molecule with a partly filled d shell, where ωB97X-D3(BJ) finds that lower. Those states were tested for stability only in that functional, from which the others start. The d⁰ molecules of Cr, Ru and Os were tested too, unless a doubt says otherwise, but are taken as open shells only where all four functionals prefer that by 8 kJ/mol or more, since exact exchange favours it. Other singlet molecules are restricted and untested. r²SCAN has no exact exchange, and usually puts barriers too low. Spin–orbit coupling is left out, but for the levels of free O, OH and halogen atoms, which are from separate first-order PBE0 runs in our DFT code.", "thermal_terms": "Ideal gases at 1 bar, of rigid rotors with unscaled harmonic vibrations, each in one conformer. The entropy of modes under about 100 cm⁻¹ is damped by Grimme's formula. All the methods share these terms.", "rates": "Transition-state theory from the free reactants over each saddle, with Eckart's tunnelling. That is in series with their meeting, as hard spheres 5 Å across, and with the products' parting, by detailed balance with such a meeting (or for a single product, with its falling apart at kT/h). They're forward rates, in the limit of high pressure, with any complex in a steady state. An error of 10 kJ/mol changes one eightfold at 300 °C. The shared entropies' error can be tenfold too, and isn't in the spread."}, "known_errors": ["Against measurements on small molecules, ωB97M-V missed three of our five marks. Its reaction enthalpies are off by 7 kJ/mol on average (8%) in 27 cases with no transition metal, which passed, and by 20 (24%) in 14 with one, which missed. Its 16 rates of abstraction are off threefold on average, which passed. Its 12 other rates are off twentyfold, and their changes between like cases by 106%, which missed. The worst are its only two of transition metals: Ti(NMe2)4 with NH3 is ten million times too slow, for no known reason, and Fe(CO)4 with H2, which changes spin, 20,000 times too fast. Its 20 activation energies are off by 7 kJ/mol (42%), which missed. In that order CCSD(T), which lacks that Ti case, is off by 6%, 16%, elevenfold, eightfold and 21%. Four more cases have no calculated rate. Nearly all the rates are of silanes and germanes, and none is of Mo, W, Ru, Rh or Ir, nor of an exchange between centres, a silylation, an addition to an oxo or a transfer of O.", "In 47 random cases with a rate, most of them small, a separate search from other random starts gave one over ten times higher in 1 (2%), by 300,000 times, and over ten times lower in 2.", "DFT refines only the potential's lowest saddle for a stage, unless that fails. "], "molecules": {"Ta(CH3O)2I3": {"spin": "singlet", "reacting_bonds": ["Ta–I 2.66 Å, order 1.07"], "charges_e": ["Ta +0.53"], "dipole_D": 0.75, "symmetry_number": 2}, "CH3OH": {"spin": "singlet", "reacting_bonds": ["H–O 0.96 Å, order 0.98"], "dipole_D": 1.78, "symmetry_number": 1}, "Ta(CH3O)3I2": {"spin": "singlet", "reacting_bonds": ["Ta–O 1.86 Å, order 1.22"], "charges_e": ["Ta +0.66"], "dipole_D": 2.15, "symmetry_number": 1}, "HI": {"spin": "singlet", "reacting_bonds": ["H–I 1.61 Å, order 0.99"], "dipole_D": 0.51, "symmetry_number": 1}}, "reaction_enthalpy_at_298_K_kJ_mol": {"ωB97M-V": -28.6, "PW6B95-D3(BJ)": -14.7, "PBE0-D3(BJ)": -13.0, "r²SCAN-D4": -23.0, "range": "15.6 kJ/mol, 79% of their mean size", "signs": "agree"}, "of_which_zero_point_kJ_mol": -11.7, "reaction_entropy_at_298_K_J_mol_K": -10.2, "ωB97M-V_reaction_free_energy_at_1_bar_kJ_mol": {"100 °C": -24.9, "200 °C": -24.1, "300 °C": -23.4, "400 °C": -22.9}, "paths": [{"whole_spin": "singlet", "tries": 280, "path": "The lowest found. A lower one may exist.", "stages": [{"saddle_between": "the reactants' complex and the products' complex, by descents in DFT", "imaginary_mode_cm-1": "40i", "enthalpy_over_the_free_reactants_at_298_K_kJ_mol": {"ωB97M-V": -7.1, "PW6B95-D3(BJ)": 3.1, "PBE0-D3(BJ)": -2.9, "r²SCAN-D4": -8.0, "range": "11.1 kJ/mol, of values near zero", "signs": "differ"}, "of_which_zero_point_kJ_mol": -1.1, "entropy_at_298_K_J_mol_K": -173.7, "parting": ["Ta–I 3.94 Å, order 0.17", "H–O 1.08 Å, order 0.60"], "forming": ["Ta–O 2.09 Å, order 0.62", "H–I 2.04 Å, order 0.47"], "charge_on_the_first_reactants_atoms_e": -0.09, "structure_Å": "Ta 0.00 0.00 0.00; C -2.12 -1.19 -1.99; H -2.56 -0.24 -2.33; H -1.91 -1.84 -2.85; H -2.82 -1.70 -1.30; O -0.92 -0.92 -1.31; C 2.89 -1.14 -0.79; H 3.38 -1.80 -0.06; H 3.48 -0.23 -0.95; H 2.72 -1.69 -1.73; O 1.63 -0.76 -0.26; I -1.00 2.25 -0.98; I 3.04 2.51 -0.06; I -1.44 -1.20 1.87; C 0.15 2.07 2.50; H 0.93 2.41 3.21; H -0.27 2.94 1.97; H -0.64 1.53 3.03; O 0.76 1.17 1.56; H 1.63 1.65 1.13"}], "lowest_complexes_found": [{"what": "the reactants' complex", "enthalpy_over_the_free_reactants_at_298_K_kJ_mol": {"ωB97M-V": -81.9, "PW6B95-D3(BJ)": -71.7, "PBE0-D3(BJ)": -69.5, "r²SCAN-D4": -65.5, "range": "16.4 kJ/mol, 23% of their mean size", "signs": "agree"}, "entropy_at_298_K_J_mol_K": -154.3, "parting": ["Ta–I 2.76 Å, order 0.90", "H–O 0.97 Å, order 0.90"], "forming": ["Ta–O 2.29 Å, order 0.36", "H–I 2.63 Å, order 0.05"], "charge_on_the_first_reactants_atoms_e": -0.17}]}], "rates": {"°C": [100, 200, 300, 400], "log10_rate_constant_cm3_per_molecule_and_s": {"ωB97M-V": [-14.5, -14.6, -14.6, -14.6], "PW6B95-D3(BJ)": [-16.0, -15.7, -15.5, -15.4], "PBE0-D3(BJ)": [-15.1, -15.0, -15.0, -14.9], "r²SCAN-D4": [-14.4, -14.5, -14.5, -14.5], "range": [1.6, 1.2, 1.0, 0.9]}, "ωB97M-V_log10_chance_per_collision": [-5.1, -5.2, -5.3, -5.3], "ωB97M-V_limited_at_300_°C_by": "a saddle", "ωB97M-V_tunnelling_factor_at_the_highest_saddle": [1.0, 1.0, 1.0, 1.0]}, "doubts": ["Some of these results are doubtful; see the notes after them."], "notes_on_the_results": {"doubts": ["Its highest saddle lies below the free reactants in electronic energy, where transition-state theory overstates the rate. No barrier was sought on the way into the complex before it."]}, "run_times": ["search over shapes, conformers and spins, with the learned potential OrbMol-v2, 4 runs (2 to 18 atoms): 7 to 63 s each on 4 vCPUs (AMD EPYC, Intel Xeon).", "ωB97X-D3(BJ) relaxations and vibrations, and single points in four functionals, in PySCF, 2 runs (14 to 18 atoms): 2,172 to 3,468 s each on 16 vCPUs (AMD EPYC).", "ωB97X-D3(BJ) relaxations and vibrations, and single points in four functionals, in PySCF, 2 runs (2 to 6 atoms): 11 to 31 s each on 4 vCPUs (AMD EPYC).", "search for a reaction's path, with the learned potential OrbMol-v2, 2 runs (20 atoms): 847 to 1,339 s each on 16 vCPUs (AMD EPYC).", "ωB97X-D3(BJ) saddle search and vibrations, and single points in four functionals, in PySCF (20 atoms): 6,918 s on 16 vCPUs (AMD EPYC).", "ωB97X-D3(BJ) relaxation of a complex, its vibrations, and single points in four functionals, in PySCF (20 atoms): 4,259 s on 16 vCPUs (AMD EPYC)."]}